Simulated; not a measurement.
{"material": "R-3m NaHF₂(01-12) on P2₁/c SrBiO₃(010)", "family": "junctions of semiconductors and insulators", "design": {"substrate": "SrBiO3", "film": "NaHF2", "fit": 1}, "method": "One abrupt interface between two stoichiometric slabs in vacuum, at 0 K, with the film strained to the substrate. Indices are on the axes of each space group's standard setting. Each crystal was relaxed beforehand in r²SCAN+rVV10 in VASP. The learned potential PET-MAD ranked its faces and endings, and with D3 chose the arrangement, and but for magnetic metals and some other magnets set the film's thinning and inner displacements and each slab's far face, which DFT holds as they are. r²SCAN+rVV10 in our DFT code (PAW, 480 eV, dipole correction) relaxed up to 6 Å on each side of the interface, and the same atoms of each slab alone, for up to three pairs of endings. The values are those of the pair with the highest work of separation less the cost of its two cuts, which is the potential's less what the bare slabs gain in DFT. Band edges are those of the unstrained bulk crystals in HSE06, plus any spin–orbit shift from r²SCAN in VASP, lined up by the atoms' potentials in each slab's middle, and followed to the interface along any field there.", "check_against_measurements": {"summary": "The valence offsets were compared with published measurements on 103 pairs, whatever face was measured, and the conduction offsets on 40, many of them derived from measured gaps. They were 0.91 and 0.93 eV off (root mean square). Half of the valence offsets were within 0.38 eV, but 19 missed by over 1 eV, and the worst by 3.9 eV. Sorted afterwards, those with a face that is said to be made neutral by a partly filled plane, or with a warning of a field, did no better than predicting no change, and those with a gap of over 6 eV were about 1.2 eV off. The work and the dipole are unchecked. About a fifth of the library was added after this comparison: most of its magnets, ordered alloys and semimetals, every crystal of over 24 atoms, and those with Pr, Nd or a noble gas.", "properties": {"valence offset": {"bar": "missed, with a mean error in a change of 0.92 eV, against a bar of 0.35 and 1.76 for predicting no change", "least_change_taken_as_resolved": "0.95 eV"}, "conduction offset": {"bar": "missed, with a mean error in a change of 0.70 eV, against a bar of 0.35 and 1.42 for predicting no change", "least_change_taken_as_resolved": "0.95 eV"}}}, "known_limit": "Our DFT code often warns that a k-mesh, which is shifted off Γ, lacks the crystal's symmetry. For 107 bulk crystals with that warning, the HSE06 gaps were within 0.1 eV of VASP's. Its effect on the slabs is untested.", "warnings": ["Spin–orbit coupling may close or invert SrBiO₃'s gap, which these edges don't allow for, so they may be out by a few tenths of an eV.", "Nothing tests how far the two crystals would react in time, or whether this interface could be grown. Other faces, endings or oxygen contents can give very different values."], "caution": "Some of these results are doubtful; see the notes after them.", "substrate": {"formula": "SrBiO3", "space_group": "P2_1/c", "lattice_lengths_A": [5.937, 6.121, 10.35], "face": "(010)", "cells_in_the_ending": 1, "outer_planes_before_relaxing": "O₂, SrO at 1.0 Å, Bi₂O at 1.4 Å, Sr at 1.6 Å", "on_the_relaxed_bare_face": "each element's outermost atom lies at a depth of 0.0 Å for O, 0.7 Å for Sr and 0.8 Å for Bi", "hse06_gap_eV": 1.09, "r2scan_rvv10_gap_without_spin_orbit_coupling_eV": 0.68, "spin_orbit_coupling_included": true, "bare_ionisation_energy_eV": 5.26, "bare_electron_affinity_eV": 4.17}, "film": {"formula": "NaHF2", "space_group": "R-3m", "lattice_lengths_A": [3.359, 3.359, 13.72], "face": "(01-12)", "cells_in_the_ending": 1, "outer_planes_before_relaxing": "F, NaH at 0.4 Å, F at 0.9 Å, F at 2.7 Å", "on_the_relaxed_bare_face": "each element's outermost atom lies at a depth of 0.0 Å for F, 0.4 Å for H and 0.5 Å for Na", "note": "The lattice lengths are the unstrained crystal's, and the bare levels the strained film's.", "hse06_gap_eV": 9.41, "r2scan_rvv10_gap_without_spin_orbit_coupling_eV": 7.84, "spin_orbit_coupling_included": false, "bare_ionisation_energy_eV": 9.86, "bare_electron_affinity_eV": 0.44}, "fit": "3 cells of NaHF₂(01-12) on 1 of SrBiO₃(010), with [20-2-1] along [100], in 50.3 Å² and 164 atoms; the film is strained by +2.8% and −2.1% in the plane and +0.6% along its normal", "values": {"valence_offset_eV": -4.64, "conduction_offset_eV": 3.68, "work_of_separation_J_per_m2": 0.62, "shortest_distance_across_A": 2.31, "interface_dipole_eV": -0.05, "alignment": "straddling (type I), with the lower conduction edge in SrBiO₃ and the higher valence edge in SrBiO₃"}, "standard_errors": {}, "definitions": {"valence_offset_eV": "The film's valence edge less the substrate's.", "conduction_offset_eV": "The film's conduction edge less the substrate's.", "work_of_separation_J_per_m2": "The energy to part the interface into two relaxed slabs, with the film still strained.", "shortest_distance_across_A": "The shortest distance between an atom of the substrate and one of the film.", "interface_dipole_eV": "How far joining raises the film's levels against the substrate's, from where a common vacuum level puts them."}, "search": ["the learned potential PET-MAD, with D3's dispersion, relaxed 64 placings of 2 pairs of endings, and has a work of separation of 0.69 J/m² for this one", "SrBiO₃ ends, before relaxing and in one cell of its face, in O₂, SrO at 1.0 Å, Bi₂O at 1.4 Å, Sr at 1.6 Å", "NaHF₂ ends, before relaxing and in one cell of its face, in F, NaH at 0.4 Å, F at 0.9 Å, F at 2.7 Å"], "other_endings": ["in the same DFT with SrBiO₃ ending in O, O at 0.6 Å, SrO at 1.6 Å, Bi₂O at 2.0 Å (the cut goes through a plane of O₂, and leaves it partly filled, with O), which ranks 0.10 J/m² behind: valence offset −4.74 eV, conduction offset +3.59 eV, dipole −0.22 eV and work of separation 0.54 J/m², with a bare ionisation energy of 5.34 eV for SrBiO₃ and Na–O nearest across (its joined cell's furthest atom, of F, moved 1.15 Å)"], "bonding": "shortest distance across 2.31 Å (Na–O, the film's atom first); contacts within 1.17 times their covalent radii and 0.7 Å of both atoms' shortest: Na–O 6.0 per nm² at 2.31–2.49 Å, F–Sr 4.0 per nm² at 2.47–2.56 Å", "structure": {"cell_A": [[5.937, 0.0, 0.0], [-0.0, 8.479, 0.0], [0.0, 0.0, 56.0]], "symbols": "O O Sr O Bi Bi O Sr O O O O Sr O Bi Bi O Sr O O O O Sr O Bi Bi O Sr O O O O Sr O Bi Bi O Sr O O O O Sr O Bi Bi O Sr O O O O Sr O Bi Bi O Sr O O O O Sr O Bi Bi O Sr O O O O Sr O Bi Bi O Sr O O F Na H F F Na H F F Na H F F Na H F F Na H F F Na H F F Na H F F Na H F F Na H F F Na H F F Na H F F Na H F F Na H F F Na H F F Na H F F Na H F F Na H F F Na H F F Na H F F Na H F F Na H F", "substrate_atoms": 80, "positions_from_the_learned_potential_A": [[2.2, 4.13, 7.03], [2.02, 0.18, 7.1], [3.01, 6.36, 7.7], [5.59, 2.02, 7.69], [0.25, 0.07, 8.08], [0.3, 4.19, 7.78], [0.53, 6.46, 8.14], [3.16, 2.16, 8.07], [4.3, 8.16, 8.93], [4.08, 4.81, 9.32], [0.99, 0.39, 9.96], [1.09, 3.92, 9.79], [5.82, 6.31, 10.64], [3.49, 2.25, 10.67], [2.94, 4.28, 10.94], [2.95, 0.02, 10.99], [2.32, 6.28, 11.25], [0.01, 2.21, 11.29], [4.69, 4.68, 12.13], [4.83, 7.99, 12.27], [1.86, 3.75, 12.72], [1.72, 0.44, 12.85], [3.05, 6.37, 13.71], [5.32, 2.02, 13.77], [0.0, 0.0, 14.02], [5.94, 4.24, 14.02], [0.62, 6.46, 14.28], [2.89, 2.11, 14.33], [4.22, 8.04, 15.19], [4.08, 4.73, 15.33], [1.11, 0.49, 15.78], [1.25, 3.8, 15.91], [5.86, 6.35, 16.77], [3.58, 2.22, 16.83], [2.97, 4.24, 17.08], [2.97, 0.0, 17.08], [2.35, 6.26, 17.34], [0.08, 2.13, 17.39], [4.69, 4.68, 18.25], [4.83, 7.99, 18.39], [1.86, 3.75, 18.84], [1.72, 0.44, 18.97], [3.05, 6.37, 19.83], [5.32, 2.02, 19.89], [0.0, 0.0, 20.14], [5.94, 4.24, 20.14], [0.62, 6.46, 20.4], [2.89, 2.11, 20.45], [4.22, 8.04, 21.31], [4.08, 4.73, 21.45], [1.11, 0.49, 21.9], [1.25, 3.8, 22.03], [5.86, 6.35, 22.89], [3.58, 2.22, 22.95], [2.97, 4.24, 23.2], [2.97, 0.0, 23.2], [2.35, 6.26, 23.46], [0.08, 2.13, 23.51], [4.69, 4.68, 24.37], [4.83, 7.99, 24.51], [1.86, 3.75, 24.96], [1.72, 0.44, 25.09], [2.99, 6.44, 25.93], [5.3, 2.04, 26.0], [5.92, 0.02, 26.28], [5.93, 4.29, 26.24], [0.54, 6.48, 26.57], [2.87, 2.06, 26.55], [4.07, 8.15, 27.39], [3.99, 4.69, 27.35], [1.14, 0.55, 27.89], [1.27, 4.01, 28.29], [0.16, 6.35, 29.26], [3.41, 2.22, 29.07], [3.15, 4.3, 29.18], [3.23, 8.45, 29.39], [2.63, 6.25, 29.71], [0.02, 2.15, 29.44], [4.85, 4.37, 30.28], [5.12, 8.4, 30.18], [2.45, 8.3, 48.97], [4.53, 7.65, 48.51], [1.64, 7.7, 48.58], [4.71, 1.4, 48.14], [4.34, 7.51, 46.27], [4.5, 1.25, 45.85], [3.51, 6.9, 45.8], [2.68, 6.29, 45.34], [4.24, 1.04, 43.59], [2.4, 6.13, 43.1], [3.39, 0.48, 43.1], [2.54, 8.39, 42.61], [2.17, 5.92, 40.89], [2.32, 8.19, 40.4], [5.28, 8.19, 40.41], [2.46, 1.97, 39.92], [2.09, 7.98, 38.2], [4.21, 7.42, 37.71], [1.24, 7.43, 37.71], [4.35, 1.21, 37.22], [3.84, 7.29, 35.48], [4.12, 1.02, 35.0], [3.0, 6.7, 34.97], [0.31, 0.29, 34.5], [4.14, 1.27, 32.75], [0.2, 0.22, 32.24], [3.31, 0.65, 32.37], [2.45, 8.43, 32.01], [4.43, 5.47, 48.97], [0.57, 4.82, 48.51], [3.61, 4.87, 48.58], [0.75, 7.05, 48.14], [0.38, 4.68, 46.27], [0.54, 6.91, 45.85], [5.49, 4.08, 45.8], [4.66, 3.47, 45.34], [0.28, 6.69, 43.59], [4.38, 3.3, 43.1], [5.37, 6.13, 43.1], [4.52, 5.57, 42.61], [4.15, 3.1, 40.89], [4.29, 5.36, 40.4], [1.33, 5.37, 40.41], [4.44, 7.63, 39.92], [4.07, 5.16, 38.2], [0.25, 4.6, 37.71], [3.22, 4.6, 37.71], [0.39, 6.86, 37.22], [0.1, 4.41, 35.5], [0.03, 6.59, 34.98], [5.15, 3.82, 35.11], [2.19, 6.12, 34.45], [0.54, 6.42, 31.79], [2.72, 6.18, 32.22], [5.61, 6.02, 32.4], [4.78, 5.7, 33.09], [0.47, 2.64, 48.97], [2.55, 1.99, 48.51], [5.59, 2.04, 48.58], [2.73, 4.22, 48.14], [2.36, 1.86, 46.27], [2.52, 4.08, 45.85], [1.53, 1.25, 45.8], [0.7, 0.64, 45.34], [2.26, 3.87, 43.59], [0.42, 0.48, 43.1], [1.41, 3.31, 43.1], [0.56, 2.74, 42.61], [0.2, 0.27, 40.89], [0.34, 2.54, 40.4], [3.3, 2.54, 40.41], [0.48, 4.8, 39.92], [0.11, 2.33, 38.2], [2.23, 1.77, 37.71], [5.2, 1.77, 37.71], [2.37, 4.03, 37.22], [1.93, 1.62, 35.38], [2.19, 3.88, 34.92], [1.14, 0.95, 34.95], [4.3, 3.23, 34.68], [2.36, 3.88, 32.43], [4.64, 3.48, 32.44], [1.6, 3.18, 32.11], [0.72, 2.43, 31.78]], "relaxed_positions_A": [[2.2, 4.13, 7.03], [2.02, 0.18, 7.1], [3.01, 6.36, 7.7], [5.59, 2.02, 7.69], [0.25, 0.07, 8.08], [0.3, 4.19, 7.78], [0.53, 6.46, 8.14], [3.16, 2.16, 8.07], [4.3, 8.16, 8.93], [4.08, 4.81, 9.32], [0.99, 0.39, 9.96], [1.09, 3.92, 9.79], [5.82, 6.31, 10.64], [3.49, 2.25, 10.67], [2.94, 4.28, 10.94], [2.95, 0.02, 10.99], [2.32, 6.28, 11.25], [0.01, 2.21, 11.29], [4.69, 4.68, 12.13], [4.83, 7.99, 12.27], [1.86, 3.75, 12.72], [1.72, 0.44, 12.85], [3.05, 6.37, 13.71], [5.32, 2.02, 13.77], [0.0, 0.0, 14.02], [5.94, 4.24, 14.02], [0.62, 6.46, 14.28], [2.89, 2.11, 14.33], [4.22, 8.04, 15.19], [4.08, 4.73, 15.33], [1.11, 0.49, 15.78], [1.25, 3.8, 15.91], [5.86, 6.35, 16.77], [3.58, 2.22, 16.83], [2.97, 4.24, 17.08], [2.97, 0.0, 17.08], [2.35, 6.26, 17.34], [0.08, 2.13, 17.39], [4.69, 4.68, 18.25], [4.83, 7.99, 18.39], [1.86, 3.75, 18.84], [1.72, 0.44, 18.97], [3.05, 6.37, 19.83], [5.32, 2.02, 19.89], [0.0, 0.0, 20.14], [5.94, 4.24, 20.14], [0.62, 6.46, 20.4], [2.89, 2.11, 20.45], [4.22, 8.04, 21.31], [4.08, 4.73, 21.45], [1.11, 0.49, 21.9], [1.25, 3.8, 22.03], [5.86, 6.35, 22.89], [3.58, 2.22, 22.95], [2.97, 4.24, 23.2], [2.97, 0.0, 23.2], [2.35, 6.26, 23.46], [0.08, 2.13, 23.51], [4.69, 4.68, 24.37], [4.83, 7.99, 24.51], [1.86, 3.75, 24.96], [1.72, 0.44, 25.09], [2.99, 6.45, 25.94], [5.29, 2.04, 25.99], [5.91, 0.03, 26.28], [5.92, 4.28, 26.23], [0.55, 6.48, 26.58], [2.86, 2.06, 26.55], [4.07, 8.16, 27.4], [4.01, 4.71, 27.37], [1.13, 0.57, 27.88], [1.28, 3.99, 28.3], [0.15, 6.34, 29.26], [3.46, 2.22, 29.02], [3.16, 4.3, 29.18], [3.22, 8.46, 29.41], [2.62, 6.23, 29.72], [0.02, 2.14, 29.44], [4.84, 4.36, 30.29], [5.12, 8.4, 30.18], [2.48, 8.32, 48.97], [4.56, 7.67, 48.5], [1.67, 7.72, 48.58], [4.74, 1.42, 48.13], [4.37, 7.53, 46.27], [4.53, 1.27, 45.84], [3.54, 6.92, 45.8], [2.71, 6.31, 45.34], [4.27, 1.06, 43.58], [2.43, 6.15, 43.1], [3.42, 0.5, 43.1], [2.57, 8.41, 42.61], [2.21, 5.94, 40.89], [2.35, 8.21, 40.4], [5.31, 8.21, 40.4], [2.49, 1.99, 39.91], [2.12, 8.0, 38.19], [4.24, 7.44, 37.71], [1.27, 7.45, 37.71], [4.38, 1.23, 37.22], [3.85, 7.29, 35.48], [4.13, 1.02, 35.0], [3.01, 6.7, 34.97], [0.31, 0.29, 34.5], [4.13, 1.27, 32.75], [0.2, 0.2, 32.24], [3.29, 0.64, 32.39], [2.45, 8.41, 32.05], [4.46, 5.49, 48.97], [0.61, 4.84, 48.5], [3.65, 4.89, 48.58], [0.78, 7.07, 48.13], [0.41, 4.7, 46.27], [0.58, 6.93, 45.84], [5.52, 4.1, 45.8], [4.69, 3.49, 45.34], [0.31, 6.71, 43.58], [4.41, 3.32, 43.1], [5.4, 6.15, 43.1], [4.55, 5.59, 42.61], [4.18, 3.12, 40.89], [4.33, 5.38, 40.4], [1.36, 5.39, 40.4], [4.47, 7.65, 39.91], [4.1, 5.18, 38.19], [0.28, 4.62, 37.71], [3.25, 4.62, 37.71], [0.42, 6.88, 37.22], [0.11, 4.41, 35.51], [0.03, 6.59, 34.98], [5.15, 3.82, 35.12], [2.2, 6.12, 34.45], [0.54, 6.39, 31.79], [2.72, 6.17, 32.2], [5.61, 6.01, 32.4], [4.78, 5.71, 33.1], [0.51, 2.66, 48.97], [2.58, 2.01, 48.5], [5.62, 2.06, 48.58], [2.76, 4.24, 48.13], [2.39, 1.88, 46.27], [2.55, 4.1, 45.84], [1.56, 1.27, 45.8], [0.73, 0.66, 45.34], [2.29, 3.88, 43.58], [0.45, 0.5, 43.1], [1.44, 3.33, 43.1], [0.59, 2.76, 42.61], [0.23, 0.29, 40.89], [0.37, 2.56, 40.4], [3.34, 2.56, 40.4], [0.51, 4.82, 39.91], [0.14, 2.35, 38.19], [2.26, 1.79, 37.71], [5.23, 1.79, 37.71], [2.4, 4.05, 37.22], [1.94, 1.62, 35.39], [2.2, 3.88, 34.93], [1.14, 0.96, 34.96], [4.3, 3.23, 34.69], [2.36, 3.87, 32.45], [4.64, 3.48, 32.45], [1.6, 3.17, 32.13], [0.72, 2.43, 31.78]], "largest_force_eV_per_A": 0.022}, "notes_on_the_results": {"warnings": ["The joined cell has rearranged, moving an atom of F in NaHF₂ by 1.4 Å, and another search could end elsewhere."]}, "run_times": ["structure search with the learned potential PET-MAD and D3 (164 atoms): 565 s on 16 vCPUs (AMD EPYC).", "r²SCAN+rVV10 potentials and edges of a bulk crystal in our DFT code, 2 runs (4 to 20 atoms): 4 to 9 s each on 16 vCPUs (AMD EPYC).", "HSE06 band edges of a bulk crystal in our DFT code (20 atoms): 9 s on 60 vCPUs (AMD EPYC).", "HSE06 band edges of a bulk crystal in our DFT code (4 atoms): 9 s on 16 vCPUs (Intel Xeon).", "r²SCAN+rVV10 relaxation of a slab in our DFT code, 5 runs (80 to 164 atoms): 65 to 293 s each on 16 vCPUs (AMD EPYC, Intel Xeon).", "r²SCAN+rVV10 single point of a slab in our DFT code, 5 runs (80 to 164 atoms): 24 to 283 s each on 16 vCPUs (AMD EPYC)."]}